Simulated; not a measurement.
{"formula": "CsRbCu2S2", "space_group": "P2_1/m", "property": "effective masses", "method": {"name": "r²SCAN+rVV10 without spin–orbit coupling or phonons, as the bare bands' conductivity masses, averaged over each edge's carriers at 300 K", "program": "The DFT code and BoltzTraP2 26.3.1", "known_error": "In our tests against HSE06 with spin–orbit coupling, r²SCAN's mean masses were 8% off for the electrons of 12 semiconductors and 13% off for the holes of nine, which were mostly too light."}, "notes": ["A carrier's mass is the harmonic mean over directions.", "The distance to the next band is the least at one k-point, among the states within 0.1 eV of the edge.", "Values are capped at 50 mₑ. A heavier mass is only rough, and the interpolation's noise can make it far too light.", "The remaining notes are on the crystal's structure and ground state.", "r²SCAN+rVV10 puts Cu's and Ag's filled d levels too high, so such a compound's gap is typically 0.6 to 1.1 eV too narrow, and can close."], "values": {"electron_mass_mₑ": 0.38, "electron_masses_by_direction_mₑ": {"along b": 0.17, "at 8° from the normal to the ab plane": 1.1, "at 8° from a": 1.1}, "electron_density_of_states_mass_mₑ": 0.56, "effective_density_of_conduction_states_at_300_K_per_cm3": 1.1e+19, "conduction_bottom_at": "Γ", "distance_to_the_next_conduction_band_eV": 0.31, "hole_mass_mₑ": 0.7, "hole_masses_by_direction_mₑ": {"along b": 0.24, "along c": 11, "normal to the bc plane": "over 50"}, "hole_density_of_states_mass_mₑ": 3.3, "effective_density_of_valence_states_at_300_K_per_cm3": 1.5e+20, "valence_top_at": "Γ", "distance_to_the_next_valence_band_eV": 0.01}, "structure": {"cell": {"a": 7.722, "b": 4.983, "c": 10.162, "beta": 108.86}, "sites": [["Cs", "2e", 0.2076, 0.25, 0.428], ["Rb", "2e", 0.1976, 0.25, 0.925], ["Cu", "4f", 0.496, 0.5001, 0.2364], ["S", "2e", 0.7347, 0.25, 0.2972], ["S", "2e", 0.7429, 0.25, 0.8208]], "relaxed_in": "r²SCAN+rVV10", "starting_structure": "a guess, made by putting other elements into another crystal's structure, and relaxing or resizing it with learned potentials"}, "ground_state": {"method": "r²SCAN+rVV10", "program": "dft", "energy_above_hull_meV_per_atom": 1, "magnetic_order": "none"}, "notes_on_the_results": {"notes": ["Holes, whose edge lies at Γ: 0.24 mₑ along b, 10.6 along c and 420 normal to the bc plane, with a harmonic mean of 0.70. Their density-of-states mass, with all bands and valleys, is 3.33 mₑ. At the edge's own wavevector, the next band lies 0.12 eV lower. Among the states within 0.1 eV of the edge, that vertical distance falls to about 0.01 eV."]}, "run_times": {"this_property": ["r²SCAN+rVV10 single point with band energies, 6 runs (12 atoms, 32 k-points): from 11 s (bands at 44 k-points) to 37 s (bands at 320 k-points) on 16 vCPUs (Intel Xeon), summing to 2.0 min.", "BoltzTraP2, band interpolation and Boltzmann transport (12 atoms, 5 bands, 661 irreducible k-points): 20 s on 4 vCPUs (Intel Xeon).", "Together these used 34 vCPU-minutes."]}}